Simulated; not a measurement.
{"reaction": "MoCl4 + PH3 → Mo(PH2)Cl3 + HCl", "what": "Protolysis in the gas: the PH2 of PH3 takes the place of Cl on Mo, and that leaves with its H.", "about": "One reaction of two uncharged molecules in the gas. The first is a precursor for atomic layer or chemical vapour deposition, a fragment of one or the product of its earlier exchanges, and the other a co-reactant, etchant, by-product or radical that it may meet. Such reactions run where doses overlap, and are only analogues of those on a surface. The reaction was listed by rule, so the same pair may react faster in another way, and its molecules may never have been made. Each is taken as a monomer, though some, such as BH3 and many of Al's, dimerise. Formulas show which atoms are joined, and no multiple bonds.", "method": {"program": "PySCF 2.15.1, in Gaussian basis sets with density fitting. Elements beyond Kr have scalar-relativistic core potentials, and lighter ones no relativity.", "search": "The learned potential OrbMol-v2 searched each molecule's shapes, conformers and spins. It sought the path from random guesses with the bonds half made, and by drawing the free molecules together, and followed each saddle down on both sides. Isomers of one complex are taken to interconvert freely.", "structures": "The lowest few forms of each molecule and the lowest path's saddles were relaxed in ωB97X-D3(BJ), in def2-TZVP with def2-SVP on C and H. So were that path's intermediates, and the reactants' complex and the deepest one where the potential binds them by over 34 kJ/mol, in one whole spin. That functional also gave the harmonic vibrations (by finite differences), the dipoles, the Mayer bond orders and the Hirshfeld charges, whose free atoms are spherical, spin-restricted Hartree–Fock ones.", "energies": "Single points on those structures in def2-TZVPD, with no counterpoise correction. ωB97M-V is the main method, and each molecule has the spin that is lowest in it. Open shells are unrestricted, and so is a singlet saddle, pair's complex or molecule with a partly filled d shell, where ωB97X-D3(BJ) finds that lower. Those states were tested for stability only in that functional, from which the others start. The d⁰ molecules of Cr, Ru and Os were tested too, unless a doubt says otherwise, but are taken as open shells only where all four functionals prefer that by 8 kJ/mol or more, since exact exchange favours it. Other singlet molecules are restricted and untested. r²SCAN has no exact exchange, and usually puts barriers too low. Spin–orbit coupling is left out, but for the levels of free O, OH and halogen atoms, which are from separate first-order PBE0 runs in our DFT code.", "CCSD(T)": "On restricted Hartree–Fock orbitals with a frozen core, in def2-TZVPP, plus MP2's change on going to def2-QZVPP. It isn't extrapolated to a complete basis. Transition metals' outer s and p shells, and the d shells of Ga to Br and In to I, are correlated in these valence bases with no counterpoise correction, which overbinds their saddles and complexes (by up to 26 kJ/mol, or 39%, in a few tests in MP2).", "thermal_terms": "Ideal gases at 1 bar, of rigid rotors with unscaled harmonic vibrations, each in one conformer. The entropy of modes under about 100 cm⁻¹ is damped by Grimme's formula. All the methods share these terms.", "rates": "Transition-state theory from the free reactants over each saddle, with Eckart's tunnelling. That is in series with their meeting, as hard spheres 5 Å across, and with the products' parting, by detailed balance with such a meeting (or for a single product, with its falling apart at kT/h). They're forward rates, in the limit of high pressure, with any complex in a steady state. An error of 10 kJ/mol changes one eightfold at 300 °C. The shared entropies' error can be tenfold too, and isn't in the spread."}, "known_errors": ["Against measurements on small molecules, ωB97M-V missed three of our five marks. Its reaction enthalpies are off by 7 kJ/mol on average (8%) in 27 cases with no transition metal, which passed, and by 20 (24%) in 14 with one, which missed. Its 16 rates of abstraction are off threefold on average, which passed. Its 12 other rates are off twentyfold, and their changes between like cases by 106%, which missed. The worst are its only two of transition metals: Ti(NMe2)4 with NH3 is ten million times too slow, for no known reason, and Fe(CO)4 with H2, which changes spin, 20,000 times too fast. Its 20 activation energies are off by 7 kJ/mol (42%), which missed. In that order CCSD(T), which lacks that Ti case, is off by 6%, 16%, elevenfold, eightfold and 21%. Four more cases have no calculated rate. Nearly all the rates are of silanes and germanes, and none is of Mo, W, Ru, Rh or Ir, nor of an exchange between centres, a silylation, an addition to an oxo or a transfer of O.", "In 47 random cases with a rate, most of them small, a separate search from other random starts gave one over ten times higher in 1 (2%), by 300,000 times, and over ten times lower in 2.", "DFT refines only the potential's lowest saddle for a stage, unless that fails. "], "molecules": {"MoCl4": {"spin": "triplet", "other_spins_over_it_kJ_mol": {"singlet, as one determinant that mixes spins (⟨S²⟩ is 1.00 in ωB97M-V), so the pure spin's gap can be twice this": {"ωB97M-V": 33.9, "PW6B95-D3(BJ)": 32.3, "PBE0-D3(BJ)": 35.2, "r²SCAN-D4": 42.2}}, "reacting_bonds": ["Mo–Cl 2.22 Å, order 1.12"], "charges_e": ["Mo +0.61"], "dipole_D": 0.01, "symmetry_number": 12}, "PH3": {"spin": "singlet", "reacting_bonds": ["H–P 1.42 Å, order 0.98"], "dipole_D": 0.72, "symmetry_number": 3}, "Mo(PH2)Cl3": {"spin": "triplet", "other_spins_over_it_kJ_mol": {"singlet, as one determinant that mixes spins (⟨S²⟩ is 0.98 in ωB97M-V), so the pure spin's gap can be twice this": {"ωB97M-V": 35.8, "PW6B95-D3(BJ)": 31.9, "PBE0-D3(BJ)": 34.9, "r²SCAN-D4": 39.8}}, "reacting_bonds": ["Mo–P 2.39 Å, order 1.18"], "charges_e": ["Mo +0.54"], "dipole_D": 0.77, "symmetry_number": 1}, "HCl": {"spin": "singlet", "reacting_bonds": ["H–Cl 1.28 Å, order 0.99"], "dipole_D": 1.26, "symmetry_number": 1}}, "reaction_enthalpy_at_298_K_kJ_mol": {"ωB97M-V": 63.0, "PW6B95-D3(BJ)": 63.3, "PBE0-D3(BJ)": 57.3, "r²SCAN-D4": 63.7, "CCSD(T)": 58.2, "range": "6.4 kJ/mol, 10% of their mean size", "signs": "agree"}, "of_which_zero_point_kJ_mol": -3.4, "reaction_entropy_at_298_K_J_mol_K": 14.4, "ωB97M-V_reaction_free_energy_at_1_bar_kJ_mol": {"100 °C": 57.6, "200 °C": 56.0, "300 °C": 54.2, "400 °C": 52.2}, "paths": [{"whole_spin": "triplet", "tries": 240, "path": "The lowest found. A lower one may exist.", "stages": [{"saddle_between": "the reactants' complex and the products' complex, by descents in DFT", "imaginary_mode_cm-1": "1008i", "enthalpy_over_the_free_reactants_at_298_K_kJ_mol": {"ωB97M-V": 93.6, "PW6B95-D3(BJ)": 87.3, "PBE0-D3(BJ)": 69.9, "r²SCAN-D4": 73.6, "CCSD(T)": 91.2, "range": "23.7 kJ/mol, 29% of their mean size", "signs": "agree"}, "of_which_zero_point_kJ_mol": -3.3, "entropy_at_298_K_J_mol_K": -137.3, "parting": ["Mo–Cl 2.62 Å, order 0.53", "H–P 1.70 Å, order 0.45"], "forming": ["Mo–P 2.44 Å, order 0.96", "H–Cl 1.54 Å, order 0.48"], "charge_on_the_first_reactants_atoms_e": -0.17, "spin_on_them": 1.96, "structure_Å": "Mo 0.00 0.00 0.00; Cl 2.11 -0.26 0.69; Cl -1.94 -0.19 1.11; Cl -0.18 -1.70 -1.46; Cl 0.17 2.32 1.20; P -0.14 1.74 -1.70; H 0.03 2.68 -0.29; H -1.31 1.56 -2.45; H 0.86 1.51 -2.67"}], "lowest_complexes_found": [{"what": "the reactants' complex", "enthalpy_over_the_free_reactants_at_298_K_kJ_mol": {"ωB97M-V": -62.9, "PW6B95-D3(BJ)": -63.1, "PBE0-D3(BJ)": -71.9, "r²SCAN-D4": -63.2, "range": "9.0 kJ/mol, 14% of their mean size", "signs": "agree"}, "entropy_at_298_K_J_mol_K": -145.4, "parting": ["Mo–Cl 2.26 Å, order 1.04", "H–P 1.41 Å, order 0.95"], "forming": ["Mo–P 2.53 Å, order 0.62", "H–Cl 3.44 Å, order 0.00"], "charge_on_the_first_reactants_atoms_e": -0.23, "spin_on_them": 1.96}]}], "rates": {"°C": [100, 200, 300, 400], "log10_rate_constant_cm3_per_molecule_and_s": {"ωB97M-V": [-26.4, -23.6, -21.7, -20.3], "PW6B95-D3(BJ)": [-25.5, -22.9, -21.1, -19.8], "PBE0-D3(BJ)": [-23.1, -21.0, -19.5, -18.5], "r²SCAN-D4": [-23.7, -21.4, -19.9, -18.8], "CCSD(T)": [-26.1, -23.3, -21.5, -20.1], "range": [3.3, 2.6, 2.2, 1.8]}, "ωB97M-V_log10_chance_per_collision": [-17.0, -14.3, -12.4, -11.0], "ωB97M-V_limited_at_300_°C_by": "a saddle", "ωB97M-V_tunnelling_factor_at_the_highest_saddle": [2.0, 1.5, 1.3, 1.2]}, "run_times": ["search over shapes, conformers and spins, with the learned potential OrbMol-v2, 4 runs (2 to 7 atoms): 10 to 34 s each on 4 vCPUs (AMD EPYC, Intel Xeon).", "ωB97X-D3(BJ) relaxations and vibrations, and single points in four functionals, in PySCF, 2 runs (5 to 7 atoms): 1,090 to 2,205 s each on 16 vCPUs (AMD EPYC).", "ωB97X-D3(BJ) relaxations and vibrations, and single points in four functionals, in PySCF, 2 runs (2 to 4 atoms): 8 to 21 s each on 4 vCPUs (AMD EPYC).", "search for a reaction's path, with the learned potential OrbMol-v2, 2 runs (9 atoms): 203 to 382 s each on 16 vCPUs (AMD EPYC).", "ωB97X-D3(BJ) saddle search and vibrations, and single points in four functionals, in PySCF (9 atoms): 2,549 s on 8 vCPUs (Intel Xeon).", "ωB97X-D3(BJ) relaxation of a complex, its vibrations, and single points in four functionals, in PySCF (9 atoms): 1,152 s on 8 vCPUs (AMD EPYC).", "CCSD(T) in a triple-zeta basis, and MP2 in that and a quadruple-zeta one, in PySCF, 3 runs (5 to 9 atoms): 1,144 to 8,008 s each on 16 vCPUs (AMD EPYC, Intel Xeon).", "CCSD(T) in a triple-zeta basis, and MP2 in that and a quadruple-zeta one, in PySCF, 2 runs (2 to 4 atoms): 4 to 7 s each on 4 vCPUs (AMD EPYC)."]}